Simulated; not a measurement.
{"material": "I4₁md TaAs(001) on P3₁21 GeO₂(10-11)", "family": "metals on semiconductors and insulators", "design": {"substrate": "GeO2 P3_121", "film": "TaAs", "fit": 1}, "method": "One abrupt interface between two stoichiometric slabs in vacuum, at 0 K, with the film strained to the substrate. The bulk runs that line the slabs up are on that build too, but HSE06's edges are from an earlier one, and keep the places that they have there against the middle of r²SCAN+rVV10's gap. Indices are on the axes of each space group's standard setting. Each crystal was relaxed beforehand in r²SCAN+rVV10 in VASP. The learned potential PET-MAD ranked its faces and endings, and with D3 chose the arrangement, and but for magnetic metals and some other magnets set the film's thinning and inner displacements and each slab's far face, which DFT holds as they are. On earlier builds of our DFT code (PAW, 480 eV, dipole correction), r²SCAN+rVV10 first relaxed up to 6 Å on each side of the interface, and the same atoms of each slab alone, for up to three pairs of endings. The reported pair is the one that then had the highest work of separation less the cost of its two cuts, which is the potential's less what the bare slabs gain in DFT. The (001) of TaAs is cut with its metal outermost. Wherever its bare slab's outer plane isn't yet wholly of As, the method starts that slab again with its outer bilayer slid and turned over, so that each Ta lies over an atom of As in the next bilayer, and each As over one of Ta. The film is then joined to the substrate again. PET-MAD, with D3, tries 48 placings of the two relaxed slabs as rigid bodies, and r²SCAN+rVV10 relaxes the best. That cell ends 1.05 J/m² above the first, so the first is reported. In the reported joined cell, TaAs's outer plane is still wholly of Ta. The other bare slab is the search's own, and may not be its lowest. Band edges are those of the unstrained bulk crystals in HSE06, plus any spin–orbit shift, lined up by the atoms' potentials in each slab's middle, and followed to the interface along any field there. The spin–orbit shifts of GeO₂ are from r²SCAN in VASP.", "check_against_measurements": {"summary": "The barriers were compared with published measurements on 249 pairs, whatever face was measured and with a pair's two barriers related by its measured gap, and were 0.45 eV off for electrons and 0.53 for holes (root mean square), with the largest misses on wide gaps. Their differences between two substrates under one metal beat predicting none, though for electrons only narrowly without the gaps of over 5 eV, but those between two metals on one substrate didn't: they were 0.44 eV off against 0.38, though 70% of those measured at 0.2 eV or more had the right sign. The works were compared with those of 62 pairs, mostly from liquid drops on ceramics or glass and then raised by 28% (the median by which the solid metals' calculated surface energies exceed their liquids' measured surface tensions), and were 0.76 J/m² too high on average, most of all on nitrides, SiC and diamond, and their differences were worse than predicting none (1.04 against 0.54 J/m²). The dipole is unchecked. Where two metals' barriers were calculated to differ by 0.65 eV or more, the measured difference was typically a third of that, so a ranking of metals is the calculation's, and may not hold in real contacts. The 25 electron barriers that were calculated at 0.6 eV or less, with 1.5 eV or more for holes, were 0.5 eV too low on average. About a fifth of the library was added after this comparison: most of its magnets, ordered alloys and semimetals, every crystal of over 24 atoms, and those with Pr, Nd or a noble gas. Eleven electron barriers with those metals, seven of them Cr's, were then 0.77 eV off, or 0.43 without Cr on BN, which was 2.2 eV too low. Three more were stopped unfinished.", "properties": {"electron barrier": {"bar": "missed, with an error in a change of substrate of 0.63 eV, against a bar of 0.40 and 1.31 for predicting no change", "least_change_taken_as_resolved": "0.65 eV"}, "hole barrier": {"bar": "missed, with an error in a change of substrate of 0.80 eV, against a bar of 0.40 and 1.71 for predicting no change", "least_change_taken_as_resolved": "0.8 eV"}}, "failed": {"a barrier's change between two metals on one substrate": "an error of 0.44 eV, against a bar of 0.40 and 0.38 for predicting no change", "work of separation": "an error in a change of 1.04 J/m², against a bar of 0.45 and 0.54 for predicting no change"}}, "known_limit": "Against measurements of liquid metals on crystals with a gap, this method's works of separation did worse than predicting no change. They are those of ideal, clean faces, and can be many times the measured ones, above all on diamond, SiC and nitrides.", "warnings": ["Nothing tests how far the two crystals would react in time, or whether this interface could be grown. Other faces, endings or oxygen contents can give very different values."], "caution": "Some of these results are doubtful; see the notes after them.", "substrate": {"formula": "GeO2", "space_group": "P3_121", "lattice_lengths_A": [4.927, 4.927, 5.651], "face": "(10-11)", "cells_in_the_ending": 1, "outer_planes_before_relaxing": "O, GeO at 0.9 Å, GeO₂ at 1.3 Å, GeO at 1.8 Å", "on_the_relaxed_bare_face": "each element's outermost atom lies at a depth of 0.0 Å for O and 1.0 Å for Ge", "hse06_gap_eV": 5.43, "r2scan_rvv10_gap_without_spin_orbit_coupling_eV": 4.14, "spin_orbit_coupling_included": true, "bare_ionisation_energy_eV": null, "bare_electron_affinity_eV": null}, "film": {"formula": "TaAs", "space_group": "I4_1md", "lattice_lengths_A": [3.437, 3.437, 11.67], "face": "(001)", "cells_in_the_ending": 1, "outer_planes_before_relaxing": "Ta, As at 1.0 Å, Ta at 2.9 Å", "on_the_relaxed_bare_face": "each element's outermost atom lies at a depth of 0.0 Å for As and 1.1 Å for Ta", "note": "The lattice lengths are the unstrained crystal's, and the bare levels the strained film's.", "bare_work_function_eV": 4.33}, "fit": "3 cells of TaAs(001) on 1 of GeO₂(10-11), with [1-10] along [1-210], in 34.9 Å² and 78 atoms; the film is strained by +1.4% and −2.9% in the plane and +0.9% along its normal", "values": {"electron_barrier_eV": 0.3, "hole_barrier_eV": 5.13, "work_of_separation_J_per_m2": null, "shortest_distance_across_A": 2.13, "interface_dipole_eV": null}, "standard_errors": {"electron_barrier_eV": 0.2, "hole_barrier_eV": 0.2, "interface_dipole_eV": null}, "definitions": {"electron_barrier_eV": "The substrate's conduction edge less the Fermi level.", "hole_barrier_eV": "The Fermi level less the substrate's valence edge.", "work_of_separation_J_per_m2": "The energy to part the interface into two relaxed slabs, with the film still strained.", "shortest_distance_across_A": "The shortest distance between an atom of the substrate and one of the film.", "interface_dipole_eV": "How far joining raises the film's levels against the substrate's, from where a common vacuum level puts them.", "standard_errors": "Rough allowances for tied endings, a field in a slab, charge in r²SCAN's bands or a semimetal's gap on the k-mesh. They aren't statistical, and leave out the method's own error."}, "search": ["GeO₂ ends, before relaxing and in one cell of its face, in O, GeO at 0.9 Å, GeO₂ at 1.3 Å, GeO at 1.8 Å", "TaAs ends, before relaxing and in one cell of its face, in Ta, As at 1.0 Å, Ta at 2.9 Å"], "other_endings": [], "bonding": "shortest distance across 2.13 Å (Ta–O, the film's atom first); contacts within 1.17 times their covalent radii and 0.7 Å of both atoms' shortest: Ta–O 11.5 per nm² at 2.13–2.28 Å, Ta–Ge 2.9 per nm² at 2.61 Å", "structure": {"cell_A": [[4.927, 0.0, 0.0], [-2.464, 7.081, 0.0], [0.0, 0.0, 44.8]], "symbols": "O O Ge O Ge O Ge O O O O Ge O Ge O Ge O O O O Ge O Ge O Ge O O O O Ge O Ge O Ge O O O O Ge O Ge O Ge O O O O Ge O Ge O Ge O O As Ta As Ta As Ta As Ta As Ta As Ta As Ta As Ta As Ta As Ta As Ta As Ta", "substrate_atoms": 54, "positions_from_the_learned_potential_A": [[1.52, 1.93, 7.0], [-0.45, 4.03, 7.71], [1.49, 7.06, 9.1], [2.32, 5.78, 8.29], [0.6, 2.66, 8.15], [-0.18, 6.81, 8.84], [-1.0, 5.26, 8.74], [-0.54, 1.62, 9.15], [1.4, 3.35, 9.63], [-1.03, 4.8, 10.45], [1.8, 6.72, 11.05], [1.16, 2.75, 11.23], [2.0, 1.22, 11.53], [2.81, 5.28, 11.69], [-0.42, 2.46, 11.91], [3.62, 1.0, 12.12], [1.73, 4.05, 12.26], [-1.17, 5.78, 13.05], [3.76, 0.46, 13.76], [1.73, 2.19, 14.54], [-1.36, 5.3, 14.72], [-0.56, 3.77, 15.01], [2.73, 0.87, 15.1], [1.91, 5.05, 15.2], [1.1, 3.52, 15.49], [-0.74, 6.62, 15.66], [3.76, 1.27, 16.45], [1.3, 3.04, 17.16], [-0.74, 4.77, 17.95], [3.56, 0.79, 18.12], [1.91, 6.34, 18.41], [0.26, 3.44, 18.51], [1.91, 0.54, 18.61], [-1.36, 6.09, 18.9], [4.19, 2.12, 19.07], [1.3, 3.85, 19.86], [-1.17, 5.61, 20.57], [4.11, 0.18, 21.24], [1.07, 3.33, 21.5], [1.85, 1.79, 21.8], [2.65, 5.97, 21.85], [-0.59, 3.06, 21.97], [3.53, 1.53, 22.16], [1.73, 4.62, 22.47], [-1.49, 6.53, 23.33], [3.69, 0.97, 23.84], [1.64, 2.75, 24.68], [-1.44, 5.77, 24.89], [-0.34, 4.46, 24.71], [2.64, 1.43, 25.12], [2.13, 5.3, 25.94], [0.77, 3.76, 25.89], [1.75, 0.03, 25.88], [3.53, 1.65, 26.62], [3.45, 3.99, 37.8], [0.99, 3.99, 36.83], [2.22, 5.17, 34.82], [-0.24, 5.17, 33.82], [-1.47, 6.35, 31.88], [0.99, 6.35, 30.89], [-0.27, 5.21, 28.9], [2.18, 5.16, 28.07], [0.99, 1.63, 37.8], [3.46, 1.63, 36.83], [-0.24, 2.81, 34.82], [2.22, 2.81, 33.82], [1.0, 4.0, 31.88], [3.47, 4.0, 30.9], [2.18, 2.83, 29.01], [-0.29, 2.8, 28.07], [0.99, 6.35, 37.8], [-1.47, 6.35, 36.83], [2.22, 0.45, 34.82], [4.69, 0.45, 33.82], [3.46, 1.63, 31.88], [0.99, 1.63, 30.92], [4.75, 0.41, 28.97], [2.32, 0.52, 28.0]], "relaxed_positions_A": [[1.52, 1.93, 7.0], [-0.45, 4.03, 7.71], [1.49, 7.06, 9.1], [2.32, 5.78, 8.29], [0.6, 2.66, 8.15], [-0.18, 6.81, 8.84], [-1.0, 5.26, 8.74], [-0.54, 1.62, 9.15], [1.4, 3.35, 9.63], [-1.03, 4.8, 10.45], [1.8, 6.72, 11.05], [1.16, 2.75, 11.23], [2.0, 1.22, 11.53], [2.81, 5.28, 11.69], [-0.42, 2.46, 11.91], [3.62, 1.0, 12.12], [1.73, 4.05, 12.26], [-1.17, 5.78, 13.05], [3.76, 0.46, 13.76], [1.73, 2.19, 14.54], [-1.36, 5.3, 14.72], [-0.56, 3.77, 15.01], [2.73, 0.87, 15.1], [1.91, 5.05, 15.2], [1.1, 3.52, 15.49], [-0.74, 6.62, 15.66], [3.76, 1.27, 16.45], [1.3, 3.04, 17.16], [-0.74, 4.77, 17.95], [3.56, 0.79, 18.12], [1.91, 6.34, 18.41], [0.26, 3.44, 18.51], [1.91, 0.54, 18.61], [-1.36, 6.09, 18.9], [4.19, 2.12, 19.07], [1.3, 3.85, 19.86], [-1.17, 5.61, 20.57], [4.12, 0.19, 21.23], [1.07, 3.32, 21.51], [1.86, 1.78, 21.73], [2.66, 5.98, 21.87], [-0.6, 3.04, 21.94], [3.52, 1.52, 22.17], [1.72, 4.63, 22.45], [-1.47, 6.52, 23.33], [3.66, 0.95, 23.83], [1.65, 2.74, 24.62], [-1.42, 5.74, 24.9], [-0.33, 4.43, 24.65], [2.63, 1.42, 25.13], [2.12, 5.27, 25.9], [0.78, 3.74, 25.86], [1.76, -0.0, 25.87], [3.52, 1.63, 26.61], [3.48, 4.02, 37.87], [1.02, 4.02, 36.89], [2.25, 5.2, 34.89], [-0.22, 5.19, 33.89], [-1.45, 6.37, 31.94], [1.01, 6.37, 30.92], [-0.22, 5.21, 28.93], [2.24, 5.16, 28.06], [1.01, 1.66, 37.87], [3.48, 1.66, 36.89], [-0.22, 2.84, 34.89], [2.25, 2.83, 33.89], [1.02, 4.02, 31.94], [3.49, 4.03, 30.92], [2.18, 2.85, 29.04], [-0.27, 2.8, 28.06], [1.01, 6.38, 37.87], [-1.45, 6.38, 36.89], [2.25, 0.47, 34.89], [4.71, 0.47, 33.89], [3.48, 1.66, 31.93], [1.01, 1.65, 30.95], [4.79, 0.41, 28.99], [2.34, 0.54, 28.01]], "largest_force_eV_per_A": 0.033}, "notes_on_the_results": {"warnings": ["Alone, the slab of GeO₂ has states deep in its gap, as a face that isn't fully reconstructed does. Its bare levels, the dipole and the work may therefore be far from a real surface's, and so may the line-up where the crystals hardly bond.", "The Fermi level has reached r²SCAN's own conduction band, whose carriers hold it back, so the barriers are less sure. The edges are read just behind the relaxed atoms.", "TaAs has few states at its Fermi level, which its faces, strain or doping can therefore move, and it's calculated without spin–orbit coupling.", "Alone, the slab of GeO₂ has rearranged, moving an atom of Ge by 1.2 Å. Its bare levels are that slab's, and the work is measured against it.", "Alone, the slab of TaAs has rearranged, moving an atom of Ta by 2.1 Å. Its bare levels are that slab's, and the work is measured against it.", "The new slab is one more start, and not a search of the face's reconstructions, and the second joined cell is one more placing. A lower joined cell would have a higher work, and could have another line-up and dipole. The comparison with measurements had each search's own bare slabs and joined cell, so it doesn't test a work that is found this way."], "why_null": "Values of bare_ionisation_energy_eV, bare_electron_affinity_eV, work_of_separation_J_per_m2 and interface_dipole_eV that aren't known to be sound are left out."}, "run_times": ["structure search with the learned potential PET-MAD and D3 (78 atoms): 178 s on 16 vCPUs (Intel Xeon).", "r²SCAN+rVV10 potentials and edges of a bulk crystal in our DFT code (9 atoms): 4 s on 16 vCPUs (AMD EPYC).", "HSE06 band edges of a bulk crystal in our DFT code (9 atoms): 9 s on 16 vCPUs (AMD EPYC).", "r²SCAN+rVV10 relaxation of a slab in our DFT code, 3 runs (24 to 78 atoms): 53 to 113 s each on 16 vCPUs (AMD EPYC).", "r²SCAN+rVV10 single point of a slab in our DFT code (78 atoms): 754 s on 60 vCPUs (Intel Xeon).", "r²SCAN+rVV10 single point of a slab in our DFT code, 2 runs (24 to 54 atoms): 60 to 141 s each on 16 vCPUs (AMD EPYC).", "r²SCAN+rVV10 single point of a slab in our DFT code, 2 runs (78 atoms): 169 to 196 s each on 32 vCPUs (AMD EPYC).", "r²SCAN+rVV10 single point of a slab in our DFT code (54 atoms): 105 s on 16 vCPUs (AMD EPYC).", "r²SCAN+rVV10 single point of a slab in our DFT code, 2 runs (24 atoms): 65 to 85 s each on 8 vCPUs (AMD EPYC).", "potentials and band edges of a bulk crystal in our DFT code, in r²SCAN+rVV10 (9 atoms): 4 s on 16 vCPUs (AMD EPYC).", "r²SCAN+rVV10 relaxation of a slab in our DFT code (24 atoms): 36 s on 8 vCPUs (AMD EPYC).", "search of a film's placings with the learned potential PET-MAD and D3 (78 atoms): 38 s on 16 vCPUs (Intel Xeon).", "r²SCAN+rVV10 relaxation of a slab in our DFT code (78 atoms): 141 s on 16 vCPUs (AMD EPYC).", "HSE06 band edges of GeO₂, at listed points and over the zone, in our DFT code (9 atoms): 12 s on 16 vCPUs (Intel Xeon)."]}